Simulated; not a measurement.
{"formula": "Ag4P3Se4", "space_group": "P-1", "property": "Bader charges", "method": {"name": "r²SCAN, with Bader's analysis of the density", "program": "our DFT code", "known_error": "In our tests on over 100 crystals, our DFT code's and VASP's mean charges of an element differed by 0.01 e in the median, and by about 0.3 e at most, in perchlorates, where our DFT code's match a calculation with all the electrons."}, "notes": ["Sites are numbered by element in the order of the structure's list, and are given only where an element's atoms differ by 0.05 e or more.", "A Bader charge is not an oxidation state: in a salt it's usually smaller, and in an alloy it also counts how the atoms share the space.", "Our own script averages the atoms' charges, and gives any maximum of the density on a bond between two like atoms of a non-metal or metalloid to those atoms.", "The remaining notes are on the crystal's structure and ground state.", "r²SCAN puts Cu's and Ag's filled d levels too high, so such a compound's gap is typically 0.6 to 1.1 eV too narrow, and can close."], "structure": {"cell": {"a": 6.623, "b": 7.44, "c": 11.425, "alpha": 74.45, "beta": 75.94, "gamma": 76.26}, "sites": [["Ag", "2i", 0.0812, 0.3862, 0.2249], ["Ag", "2i", 0.2803, 0.7485, 0.7963], ["Ag", "2i", 0.3528, 0.4261, 0.3858], ["Ag", "2i", 0.3617, 0.0083, 0.227], ["P", "2i", 0.1612, 0.9345, 0.4549], ["P", "2i", 0.346, 0.1028, 0.5108], ["P", "2i", 0.4274, 0.468, 0.9301], ["Se", "2i", 0.2073, 0.6371, 0.5733], ["Se", "2i", 0.2306, 0.2453, 0.0305], ["Se", "2i", 0.2518, 0.1031, 0.7121], ["Se", "2i", 0.2825, 0.6789, 0.1827]], "relaxed_in": "r²SCAN", "starting_structure": "a guess, made by putting other elements into another crystal's structure, and relaxing or resizing it with learned potentials"}, "values": {"mean_charges_e": {"Ag": 0.29, "P": 0.16, "Se": -0.4}, "charges_of_unlike_sites_e": {"Ag1": 0.28, "Ag2": 0.24, "Ag3": 0.31, "Ag4": 0.32, "P1": 0.12, "P2": 0.1, "P3": 0.24}, "mean_basin_volumes_Å3": {"Ag": 21.4, "P": 17.5, "Se": 29.7}}, "ground_state": {"method": "r²SCAN", "program": "our DFT code", "energy_above_hull_meV_per_atom": 0, "magnetic_order": "none"}, "run_times": {"this_property": ["Our DFT code, r²SCAN single point with Bader charges (22 atoms, 90 k-points): 33 s on 16 vCPUs (AMD EPYC)."]}}